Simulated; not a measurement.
{"material": "C2/c Ta₂O₅(100) on Pcca BiGaO₃(010)", "family": "junctions of semiconductors and insulators", "design": {"substrate": "BiGaO3", "film": "Ta2O5", "fit": 1}, "method": "One abrupt interface between two stoichiometric slabs in vacuum, at 0 K, with the film strained to the substrate. Indices are on the axes of each space group's standard setting. Each crystal was relaxed beforehand in r²SCAN+rVV10 in VASP. The learned potential PET-MAD ranked its faces and endings, and with D3 chose the arrangement, and but for magnetic metals and some other magnets set the film's thinning and inner displacements and each slab's far face, which DFT holds as they are. r²SCAN+rVV10 in our DFT code (PAW, 480 eV, dipole correction) relaxed up to 6 Å on each side of the interface, and the same atoms of each slab alone, for up to three pairs of endings. The values are those of the pair with the highest work of separation less the cost of its two cuts, which is the potential's less what the bare slabs gain in DFT. Band edges are those of the unstrained bulk crystals in HSE06, plus any spin–orbit shift from r²SCAN in VASP, lined up by the atoms' potentials in each slab's middle, and followed to the interface along any field there.", "check_against_measurements": {"summary": "The valence offsets were compared with published measurements on 103 pairs, whatever face was measured, and the conduction offsets on 40, many of them derived from measured gaps. They were 0.91 and 0.93 eV off (root mean square). Half of the valence offsets were within 0.38 eV, but 19 missed by over 1 eV, and the worst by 3.9 eV. Sorted afterwards, those with a face that is said to be made neutral by a partly filled plane, or with a warning of a field, did no better than predicting no change, and those with a gap of over 6 eV were about 1.2 eV off. The work and the dipole are unchecked. About a fifth of the library was added after this comparison: most of its magnets, ordered alloys and semimetals, every crystal of over 24 atoms, and those with Pr, Nd or a noble gas.", "properties": {"valence offset": {"bar": "missed, with a mean error in a change of 0.92 eV, against a bar of 0.35 and 1.76 for predicting no change", "least_change_taken_as_resolved": "0.95 eV"}, "conduction offset": {"bar": "missed, with a mean error in a change of 0.70 eV, against a bar of 0.35 and 1.42 for predicting no change", "least_change_taken_as_resolved": "0.95 eV"}}}, "known_limit": "Our DFT code often warns that a k-mesh, which is shifted off Γ, lacks the crystal's symmetry. For 107 bulk crystals with that warning, the HSE06 gaps were within 0.1 eV of VASP's. Its effect on the slabs is untested.", "warnings": ["This is the B form of Ta₂O₅, which is made under pressure, and not the form of usual films.", "Nothing tests how far the two crystals would react in time, or whether this interface could be grown. Other faces, endings or oxygen contents can give very different values."], "caution": "Some of these results are doubtful; see the notes after them.", "substrate": {"formula": "BiGaO3", "space_group": "Pcca", "lattice_lengths_A": [5.413, 5.143, 9.878], "face": "(010)", "cells_in_the_ending": 1, "outer_planes_before_relaxing": "Bi₂, O₄ at 1.2 Å, O₂ at 1.9 Å, Ga₄ at 2.6 Å (the cut goes through a plane of Bi₄, and leaves it partly filled, with Bi₂)", "on_the_relaxed_bare_face": "each element's outermost atom lies at a depth of 0.0 Å for Bi, 0.7 Å for O and 2.2 Å for Ga", "hse06_gap_eV": 2.94, "r2scan_rvv10_gap_without_spin_orbit_coupling_eV": 2.34, "spin_orbit_coupling_included": true, "bare_ionisation_energy_eV": 5.41, "bare_electron_affinity_eV": 2.47}, "film": {"formula": "Ta2O5", "space_group": "C2/c", "lattice_lengths_A": [12.798, 4.838, 5.511], "face": "(100)", "cells_in_the_ending": 1, "outer_planes_before_relaxing": "O₂, Ta₂ at 0.8 Å, O₂ at 1.2 Å, O₂ at 2.5 Å", "on_the_relaxed_bare_face": "each element's outermost atom lies at a depth of 0.0 Å for O and 0.8 Å for Ta", "note": "The lattice lengths are the unstrained crystal's, and the bare levels the strained film's.", "hse06_gap_eV": 4.69, "r2scan_rvv10_gap_without_spin_orbit_coupling_eV": 3.68, "spin_orbit_coupling_included": true, "bare_ionisation_energy_eV": 8.86, "bare_electron_affinity_eV": 4.17}, "fit": "2 cells of Ta₂O₅(100) on 1 of BiGaO₃(010), with [001] along [100], in 53.5 Å² and 164 atoms; the film is strained by +2.1% and −1.8% in the plane and +0.0% along its normal", "values": {"valence_offset_eV": -3.29, "conduction_offset_eV": -1.55, "work_of_separation_J_per_m2": 0.37, "shortest_distance_across_A": 2.8, "interface_dipole_eV": 0.16, "alignment": "staggered (type II), with the lower conduction edge in Ta₂O₅ and the higher valence edge in BiGaO₃"}, "standard_errors": {}, "definitions": {"valence_offset_eV": "The film's valence edge less the substrate's.", "conduction_offset_eV": "The film's conduction edge less the substrate's.", "work_of_separation_J_per_m2": "The energy to part the interface into two relaxed slabs, with the film still strained.", "shortest_distance_across_A": "The shortest distance between an atom of the substrate and one of the film.", "interface_dipole_eV": "How far joining raises the film's levels against the substrate's, from where a common vacuum level puts them."}, "search": ["the learned potential PET-MAD, with D3's dispersion, relaxed 32 placings, and has a work of separation of 0.49 J/m² for this one", "BiGaO₃ ends, before relaxing and in one cell of its face, in Bi₂, O₄ at 1.2 Å, O₂ at 1.9 Å, Ga₄ at 2.6 Å (the cut goes through a plane of Bi₄, and leaves it partly filled, with Bi₂)", "Ta₂O₅ ends, before relaxing and in one cell of its face, in O₂, Ta₂ at 0.8 Å, O₂ at 1.2 Å, O₂ at 2.5 Å"], "other_endings": [], "bonding": "shortest distance across 2.80 Å (O–Bi, the film's atom first); contacts within 1.17 times their covalent radii and 0.7 Å of both atoms' shortest: none", "structure": {"cell_A": [[5.413, 0.0, 0.0], [0.0, 9.878, 0.0], [0.0, 0.0, 53.76]], "symbols": "Bi Bi O O O O O O Ga Ga Ga Ga O O O O O O Bi Bi Bi Bi O O O O O O Ga Ga Ga Ga O O O O O O Bi Bi Bi Bi O O O O O O Ga Ga Ga Ga O O O O O O Bi Bi Bi Bi O O O O O O Ga Ga Ga Ga O O O O O O Bi Bi O O Ta Ta O O O O O O Ta Ta O O O O Ta Ta O O O O O O Ta Ta O O O O Ta Ta O O O O O O Ta Ta O O O O Ta Ta O O O O O O Ta Ta O O O O Ta Ta O O O O O O Ta Ta O O O O Ta Ta O O O O O O Ta Ta O O", "substrate_atoms": 80, "positions_from_the_learned_potential_A": [[4.05, 8.76, 7.07], [4.07, 3.83, 7.06], [3.37, 0.68, 7.76], [0.55, 9.03, 7.76], [4.76, 5.62, 7.75], [2.16, 4.09, 7.76], [3.08, 7.74, 8.71], [5.04, 2.81, 8.71], [4.22, 6.34, 9.32], [1.31, 3.54, 9.25], [1.4, 8.48, 9.25], [3.9, 1.41, 9.32], [2.5, 2.38, 10.08], [0.21, 7.32, 10.08], [2.17, 9.43, 10.64], [4.88, 0.55, 10.63], [0.54, 4.49, 10.64], [3.24, 5.49, 10.63], [4.05, 8.8, 11.84], [1.33, 1.16, 11.86], [1.37, 6.1, 11.85], [4.07, 3.86, 11.84], [3.22, 0.5, 13.04], [0.51, 9.37, 13.04], [4.9, 5.44, 13.04], [2.19, 4.44, 13.04], [2.71, 7.41, 13.7], [0.0, 2.47, 13.7], [4.06, 6.33, 14.42], [1.35, 3.55, 14.42], [1.35, 8.49, 14.42], [4.06, 1.39, 14.42], [2.71, 2.47, 15.14], [0.0, 7.41, 15.14], [2.19, 9.37, 15.81], [4.9, 0.5, 15.81], [0.51, 4.44, 15.81], [3.22, 5.44, 15.81], [4.06, 8.75, 16.99], [1.35, 1.13, 16.99], [1.35, 6.06, 16.99], [4.06, 3.81, 16.99], [3.22, 0.5, 18.18], [0.51, 9.37, 18.18], [4.9, 5.44, 18.18], [2.19, 4.44, 18.18], [2.71, 7.41, 18.85], [0.0, 2.47, 18.85], [4.06, 6.33, 19.56], [1.35, 3.55, 19.56], [1.35, 8.49, 19.56], [4.06, 1.39, 19.56], [2.71, 2.47, 20.28], [0.0, 7.41, 20.28], [2.19, 9.37, 20.95], [4.9, 0.5, 20.95], [0.51, 4.44, 20.95], [3.22, 5.44, 20.95], [4.09, 8.71, 22.14], [1.37, 1.06, 22.19], [1.33, 6.0, 22.19], [4.03, 3.77, 22.14], [3.27, 0.44, 23.31], [0.55, 9.3, 23.36], [4.84, 5.38, 23.32], [2.15, 4.36, 23.36], [2.97, 7.54, 23.91], [5.14, 2.6, 23.92], [4.15, 6.36, 24.76], [1.18, 3.5, 24.68], [1.53, 8.44, 24.68], [3.96, 1.41, 24.75], [2.23, 2.03, 25.17], [0.48, 6.97, 25.16], [1.91, 9.14, 26.29], [4.75, 0.91, 26.29], [0.81, 4.2, 26.29], [3.36, 5.87, 26.3], [1.29, 1.1, 26.95], [1.41, 6.04, 26.96], [5.0, 4.52, 46.7], [2.29, 9.77, 46.7], [3.51, 3.56, 45.92], [0.81, 0.85, 45.91], [1.99, 2.36, 45.97], [4.7, 2.05, 45.97], [0.89, 0.29, 44.11], [3.6, 4.12, 44.11], [2.79, 1.91, 42.76], [0.08, 2.51, 42.76], [1.27, 0.96, 42.37], [3.97, 3.45, 42.37], [4.89, 0.1, 41.58], [2.19, 4.32, 41.57], [1.15, 1.85, 40.45], [3.85, 2.57, 40.45], [4.77, 0.98, 39.65], [2.08, 3.42, 39.65], [3.25, 0.03, 39.26], [0.55, 4.39, 39.27], [2.47, 2.73, 37.91], [5.13, 1.69, 37.92], [4.34, 4.39, 36.56], [1.62, 0.03, 36.55], [2.82, 3.44, 36.17], [0.1, 1.0, 36.18], [1.03, 2.57, 35.38], [3.75, 1.85, 35.37], [2.7, 4.32, 34.24], [5.4, 0.11, 34.24], [0.9, 3.45, 33.49], [3.61, 0.97, 33.47], [4.79, 2.51, 33.06], [2.09, 1.91, 33.06], [4.01, 0.31, 31.71], [1.29, 4.14, 31.73], [0.23, 2.06, 29.86], [2.94, 2.41, 29.88], [4.09, 0.87, 29.93], [1.39, 3.57, 29.96], [2.59, 9.81, 29.18], [5.31, 4.55, 29.17], [5.0, 9.45, 46.7], [2.29, 4.83, 46.7], [3.51, 8.5, 45.92], [0.81, 5.79, 45.91], [1.99, 7.3, 45.97], [4.7, 6.98, 45.97], [0.89, 5.23, 44.11], [3.6, 9.06, 44.11], [2.79, 6.85, 42.76], [0.08, 7.45, 42.76], [1.27, 5.9, 42.37], [3.97, 8.39, 42.37], [4.89, 5.04, 41.58], [2.19, 9.26, 41.57], [1.15, 6.78, 40.45], [3.85, 7.5, 40.45], [4.77, 5.91, 39.65], [2.08, 8.36, 39.65], [3.25, 4.97, 39.26], [0.55, 9.33, 39.27], [2.47, 7.67, 37.91], [5.13, 6.62, 37.92], [4.34, 9.33, 36.56], [1.62, 4.97, 36.55], [2.82, 8.38, 36.17], [0.1, 5.94, 36.18], [1.03, 7.51, 35.38], [3.75, 6.79, 35.37], [2.7, 9.26, 34.24], [5.4, 5.04, 34.24], [0.9, 8.39, 33.48], [3.61, 5.91, 33.47], [4.79, 7.45, 33.06], [2.08, 6.85, 33.07], [3.96, 5.25, 31.7], [1.29, 9.07, 31.73], [0.15, 7.02, 29.9], [2.87, 7.31, 29.81], [4.07, 5.8, 29.91], [1.37, 8.51, 29.95], [2.56, 4.85, 29.1], [5.34, 9.5, 29.1]], "relaxed_positions_A": [[4.05, 8.76, 7.07], [4.07, 3.83, 7.06], [3.37, 0.68, 7.76], [0.55, 9.03, 7.76], [4.76, 5.62, 7.75], [2.16, 4.09, 7.76], [3.08, 7.74, 8.71], [5.04, 2.81, 8.71], [4.22, 6.34, 9.32], [1.31, 3.54, 9.25], [1.4, 8.48, 9.25], [3.9, 1.41, 9.32], [2.5, 2.38, 10.08], [0.21, 7.32, 10.08], [2.17, 9.43, 10.64], [4.88, 0.55, 10.63], [0.54, 4.49, 10.64], [3.24, 5.49, 10.63], [4.05, 8.8, 11.84], [1.33, 1.16, 11.86], [1.37, 6.1, 11.85], [4.07, 3.86, 11.84], [3.22, 0.5, 13.04], [0.51, 9.37, 13.04], [4.9, 5.44, 13.04], [2.19, 4.44, 13.04], [2.71, 7.41, 13.7], [0.0, 2.47, 13.7], [4.06, 6.33, 14.42], [1.35, 3.55, 14.42], [1.35, 8.49, 14.42], [4.06, 1.39, 14.42], [2.71, 2.47, 15.14], [0.0, 7.41, 15.14], [2.19, 9.37, 15.81], [4.9, 0.5, 15.81], [0.51, 4.44, 15.81], [3.22, 5.44, 15.81], [4.06, 8.75, 16.99], [1.35, 1.13, 16.99], [1.35, 6.06, 16.99], [4.06, 3.81, 16.99], [3.22, 0.5, 18.18], [0.51, 9.37, 18.18], [4.9, 5.44, 18.18], [2.19, 4.44, 18.18], [2.71, 7.41, 18.85], [0.0, 2.47, 18.85], [4.06, 6.33, 19.56], [1.35, 3.55, 19.56], [1.35, 8.49, 19.56], [4.06, 1.39, 19.56], [2.71, 2.47, 20.28], [0.0, 7.41, 20.28], [2.19, 9.37, 20.95], [4.9, 0.5, 20.95], [0.51, 4.44, 20.95], [3.22, 5.44, 20.95], [4.09, 8.72, 22.13], [1.37, 1.07, 22.15], [1.34, 6.01, 22.15], [4.03, 3.78, 22.12], [3.22, 0.39, 23.38], [0.52, 9.35, 23.37], [4.9, 5.33, 23.38], [2.18, 4.41, 23.36], [2.95, 7.5, 23.92], [5.17, 2.56, 23.92], [4.15, 6.35, 24.75], [1.15, 3.56, 24.63], [1.55, 8.5, 24.63], [3.97, 1.41, 24.75], [2.26, 2.12, 25.18], [0.45, 7.06, 25.18], [1.92, 9.21, 26.26], [4.73, 0.98, 26.34], [0.79, 4.27, 26.25], [3.38, 5.92, 26.33], [1.31, 1.18, 26.89], [1.4, 6.11, 26.89], [4.99, 4.49, 46.66], [2.28, 9.74, 46.66], [3.5, 3.53, 45.88], [0.8, 0.82, 45.88], [1.98, 2.34, 45.93], [4.69, 2.02, 45.93], [0.89, 0.27, 44.07], [3.59, 4.09, 44.07], [2.78, 1.88, 42.73], [0.08, 2.48, 42.72], [1.26, 0.94, 42.33], [3.96, 3.43, 42.34], [4.88, 0.08, 41.54], [2.18, 4.29, 41.53], [1.14, 1.82, 40.41], [3.84, 2.54, 40.42], [4.76, 0.95, 39.62], [2.07, 3.39, 39.61], [3.25, 0.0, 39.23], [0.54, 4.36, 39.23], [2.46, 2.71, 37.88], [5.13, 1.66, 37.88], [4.33, 4.36, 36.52], [1.62, 0.0, 36.52], [2.81, 3.42, 36.13], [0.09, 0.98, 36.14], [1.02, 2.54, 35.34], [3.74, 1.82, 35.33], [2.7, 4.29, 34.21], [5.41, 0.08, 34.21], [0.92, 3.43, 33.42], [3.63, 0.94, 33.41], [4.81, 2.48, 33.03], [2.1, 1.89, 33.04], [4.0, 0.26, 31.67], [1.28, 4.11, 31.68], [0.2, 2.01, 29.88], [2.92, 2.36, 29.91], [4.09, 0.82, 29.86], [1.39, 3.52, 29.89], [2.57, 9.78, 29.14], [5.3, 4.49, 29.13], [4.99, 9.43, 46.66], [2.28, 4.8, 46.66], [3.5, 8.47, 45.88], [0.8, 5.76, 45.88], [1.98, 7.27, 45.93], [4.69, 6.96, 45.93], [0.89, 5.21, 44.07], [3.59, 9.03, 44.07], [2.78, 6.82, 42.73], [0.08, 7.42, 42.72], [1.26, 5.88, 42.33], [3.96, 8.37, 42.34], [4.88, 5.01, 41.54], [2.18, 9.23, 41.53], [1.14, 6.76, 40.41], [3.84, 7.48, 40.42], [4.76, 5.89, 39.62], [2.07, 8.33, 39.61], [3.25, 4.94, 39.23], [0.54, 9.3, 39.23], [2.46, 7.65, 37.88], [5.13, 6.6, 37.88], [4.33, 9.3, 36.52], [1.62, 4.94, 36.52], [2.81, 8.35, 36.13], [0.09, 5.91, 36.14], [1.02, 7.48, 35.34], [3.74, 6.76, 35.33], [2.7, 9.23, 34.21], [5.41, 5.02, 34.21], [0.92, 8.37, 33.42], [3.63, 5.88, 33.41], [4.81, 7.42, 33.03], [2.1, 6.83, 33.04], [3.95, 5.2, 31.66], [1.3, 9.04, 31.68], [0.15, 6.97, 29.97], [2.87, 7.27, 29.79], [4.07, 5.76, 29.85], [1.37, 8.46, 29.88], [2.56, 4.81, 29.08], [5.32, 9.42, 29.08]], "largest_force_eV_per_A": 0.078}, "notes_on_the_results": {"warnings": ["BiGaO₃'s bare levels, and so the dipole, are those of its partly filled plane, and may be far from a real surface's. So may the line-up, where the crystals hardly bond."]}, "run_times": ["structure search with the learned potential PET-MAD and D3 (164 atoms): 722 s on 16 vCPUs (AMD EPYC).", "r²SCAN+rVV10 potentials and edges of a bulk crystal in our DFT code, 2 runs (14 to 20 atoms): 7 to 9 s each on 16 vCPUs (AMD EPYC, Intel Xeon).", "HSE06 band edges of a bulk crystal in our DFT code (20 atoms): 26 s on 60 vCPUs (AMD EPYC).", "HSE06 band edges of a bulk crystal in our DFT code (14 atoms): 10 s on 16 vCPUs (AMD EPYC).", "r²SCAN+rVV10 relaxation of a slab in our DFT code, 3 runs (80 to 164 atoms): 66 to 925 s each on 16 vCPUs (Intel Xeon).", "r²SCAN+rVV10 single point of a slab in our DFT code, 3 runs (80 to 164 atoms): 35 to 144 s each on 16 vCPUs (Intel Xeon)."]}